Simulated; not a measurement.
{"property": "how strain changes a point defect's energies", "host": "zinc-blende AlAs", "formula": "AlAs", "defect": "S on a site of As", "symbol": "S_As", "method": "Plane-wave PAW DFT, in a supercell of 256 sites with one k-point away from Γ, Gaussian smearing of 0.01 eV and no symmetry, at 0 K and without vibrations, dispersion or spin–orbit coupling. Each charge starts from its own lowest site, structure and spin, which a search of many sites, rebonded shapes and random moves had found in r²SCAN and HSE06, without strain. HSE06 relaxed the atoms to 0.005 eV/Å without strain, and to 0.01 at each strain of the series. DD-r²SCAN and r²SCAN each moved the atoms again, without strain. Each method has its own lattice and elastic constants, and its cutoff's middle is 390 eV in HSE06, 450 eV in DD-r²SCAN and 450 eV in r²SCAN. DD-r²SCAN is a dielectric-dependent global hybrid on r²SCAN, whose 12.1% of exact exchange is the inverse of r²SCAN's optical permittivity. G₀W₀ gives only the slope of the host's gap, on r²SCAN's orbitals and lattice and among 6×6×6 k-points. Each relaxed cell was searched for lower electronic states. A strained one starts from the unstrained structure and magnetic order, so another form may come lower under strain. Dipoles come from the stress less the perfect supercell's, averaged over the defect's own symmetry. Charged formation energies have Kumagai and Oba's correction, with r²SCAN's static permittivity and its slope in the strain. Their dipoles take the band edge's own slope, in place of the program's estimated offset.", "known_error": "Against measurements, and as a share of their mean size, HSE06 missed the volumes of 12 dopants in Si, Ge, GaAs and diamond by 20% on average, the pressure shifts of 16 levels in Si, Ge, GaAs and InP by 19%, and the traceless dipoles of 6 defects in Si and diamond by 26%, with every clear sign right. Most of those levels' shifts are largely the band's own. No other host was checked, and so no oxide or nitride.", "definitions": "Strain and stress are positive in tension. The conventional cell's a lies along x and its b in the plane of x and y, and tensors are listed as xx, yy, zz, yz, xz and xy. The elastic dipole is minus the formation energy's slope in the strain, with the atoms' chemical potentials fixed. The relaxation volume is that energy's slope in the pressure, where 1 Å³ is 6.24 meV/GPa. It's the crystal's change of volume at a fixed number of sites. An atom's listed neighbours are only its nearest, and may leave out bonds that are over about a tenth longer. A charged defect's values depend on where its electrons go, and have the Fermi level tied to the valence band's top unless they name the conduction band. Where a strain splits either edge, dipoles and slopes take its mean, while the series takes the highest valence state and the lowest conduction one. Under biaxial strain the crystal is a film on the named plane with a free face, and under uniaxial stress a bar along the named direction with free sides, both by linear elasticity.", "notes": [], "host_crystal": {"space_group": "F-43m", "a_b_c_Å": {"HSE06": [5.683, 5.683, 5.683], "DD-r²SCAN": [5.668, 5.668, 5.668], "r²SCAN": [5.679, 5.679, 5.679]}, "volume_per_atom_Å3": {"HSE06": 22.94, "DD-r²SCAN": 22.76, "r²SCAN": 22.89}, "bulk_modulus_GPa": {"HSE06": 76, "DD-r²SCAN": 78, "r²SCAN": 76}, "elastic_constants_in_HSE06_GPa": {"C11": 116, "C12": 55, "C44": 57}, "band_gap_eV": {"HSE06": 2.09, "DD-r²SCAN": 2.34, "r²SCAN": 1.81}, "gap_under_pressure_meV_per_GPa": {"HSE06": -21.4, "DD-r²SCAN": -18.2, "r²SCAN": -19.6, "G₀W₀": -13.2}, "dipole_to_add_per_unit_charge_for_the_conduction_band_in_HSE06_eV": [-1.6, -1.6, -1.6, 0.0, 0.0, 0.0]}, "states": [{"charge": 1, "net_spin_μB": 0, "structure_in_HSE06": {"point_group_within_0.04_Å": "-43m", "in_words": "One S has 4 Al at 2.47 Å, and lies on a site of As, which in the perfect crystal has 4 neighbours at a mean 2.46 Å.", "nearest_atoms_Å": ["S 0.00 0.00 0.00", "Al -1.43 -1.43 1.43", "Al 1.43 1.43 1.43", "Al 1.43 -1.43 -1.43", "Al -1.43 1.43 -1.43"]}, "Bader_charges_and_volumes_in_HSE06": "S -1.65 e and 33.2 Å³; the perfect host's Al +2.07 e and 7.4 Å³; the perfect host's As -2.07 e and 38.5 Å³", "elastic_dipole_eV": {"HSE06": [-2.7, -2.7, -2.7, 0.0, 0.0, 0.0], "DD-r²SCAN": [-2.7, -2.7, -2.7, 0.0, 0.0, 0.0], "r²SCAN": [-2.6, -2.6, -2.6, 0.0, 0.0, 0.0]}, "relaxation_volume_Å3": {"HSE06": -5.7, "DD-r²SCAN": -5.6, "r²SCAN": -5.5}, "relaxation_volume_with_the_Fermi_level_at_the_conduction_band_Å3": {"HSE06": -9.1, "DD-r²SCAN": -8.5, "r²SCAN": -8.7}, "slopes_of_the_formation_energy": {"meV_per_%_of_biaxial_strain": {"(0 0 1)": {"HSE06": 28, "DD-r²SCAN": 29, "r²SCAN": 27}}, "meV_per_%_of_strain_under_uniaxial_stress": {"[1 1 0]": {"HSE06": 14, "DD-r²SCAN": 14, "r²SCAN": 13}}}}], "agreement_of_the_methods": "Each of the defect's volumes and slopes has 3 methods. Of the 4 that aren't close to zero, they agree on every sign, and their range is a median 5% of the largest size.", "series_in_HSE06": {"hydrostatic_pressure": {"volume_change_%": [-1.5, 0.0, 1.5], "pressure_GPa": [1.17, 0.0, -1.1], "band_gap_eV": [2.066, 2.091, 2.114], "charge_+1": {"change_in_formation_energy_meV": [-41, 0, 39], "the_same_at_the_conduction_band_meV": [-66, 0, 62], "mean_distance_from_S_to_its_4_nearest_Al_Å": [2.455, 2.47, 2.486]}}, "biaxial_strain_on_(0 0 1)": {"strain_%": [-2.0, -1.0, 0.0, 1.0, 2.0], "stress_GPa": [-2.53, -1.23, 0.0, 1.15, 2.24], "volume_change_per_unit_strain": 1.05, "band_gap_eV": [1.918, 2.006, 2.091, 1.98, 1.877], "rise_of_the_valence_top_beyond_its_mean_slope_meV": [76, 36, 0, 65, 129], "what_spin–orbit_coupling_would_add_to_that_rise_meV": [1, 0, 0, -27, -43], "charge_+1": {"change_in_formation_energy_meV": [12, 6, 0, 91, 177], "the_same_at_the_conduction_band_meV": [-161, -80, 0, -20, -37], "mean_distance_from_S_to_its_4_nearest_Al_Å": [2.449, 2.46, 2.47, 2.482, 2.493]}}, "uniaxial_stress_along_[1 1 0]": {"strain_%": [-1.0, 0.0, 1.0], "stress_GPa": [-1.19, 0.0, 1.14], "volume_change_per_unit_strain": 0.51, "band_gap_eV": [2.005, 2.091, 2.03], "rise_of_the_valence_top_beyond_its_mean_slope_meV": [62, 0, 31], "what_spin–orbit_coupling_would_add_to_that_rise_meV": [-25, 0, -3], "charge_+1": {"change_in_formation_energy_meV": [47, 0, 44], "the_same_at_the_conduction_band_meV": [-39, 0, -17], "mean_distance_from_S_to_its_4_nearest_Al_Å": [2.465, 2.47, 2.476]}}}, "run_times": ["HSE06 relaxation and search for lower states of the perfect supercell, in the DFT code (256 atoms): 62 s on one H200.", "HSE06 relaxation and search for lower states, in the DFT code (256 atoms): 68 s on one H100.", "HSE06 relaxations and searches for lower states under strain of the perfect supercell, in the DFT code, 2 runs (256 atoms): 112 to 215 s each on one H200.", "HSE06 relaxations and searches for lower states under strain of the perfect supercell, in the DFT code (256 atoms): 128 s on one H100.", "HSE06 relaxations and searches for lower states under strain, in the DFT code (256 atoms): 498 s on one H100.", "DD-r²SCAN relaxation and search for lower states of the perfect supercell, in the DFT code (256 atoms): 93 s on one H100.", "DD-r²SCAN relaxation and search for lower states, in the DFT code (256 atoms): 102 s on one H100.", "r²SCAN relaxation and search for lower states of the perfect supercell, in the DFT code (256 atoms): 180 s on 32 vCPUs (AMD EPYC).", "r²SCAN relaxation and search for lower states, in the DFT code (256 atoms): 277 s on 32 vCPUs (AMD EPYC 9755)."]}